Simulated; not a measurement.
{"property": "local vibrational modes of a defect", "host": "silicon", "formula": "Si", "defect": "N on a site of Si paired with a vacancy of Si", "symbol": "N_Si–v_Si", "charge": "+1", "space_group_of_the_host": "Fd-3m", "series": ["Local modes of N on a site of Si paired with another defect, in silicon", "Local modes of N_Si–v_Si in silicon, by charge", "Local modes of N_Si–v_Si(+1) across hosts"], "method": "Every value is calculated by DFT, and not measured, in the plane-wave PAW program VASP 6.6.1, and is in the meta-GGA r²SCAN unless it's under another method's name. The cell has 216 sites, on the lattice of r²SCAN in our DFT code, with one mean-value k-point, a cutoff of 500 eV and the PAW files N_GW_new and Si. Its charge has a uniform background, and its forces no correction for that. Each run began with a rough one in PBEsol, from neutral atoms, whose mismatch in charge can set off a BRMIX warning there. The form and spin that it starts from were the lowest at this charge in HSE06, in a search of many sites, shapes and spins in our DFT code, on an earlier build, in which this charge is stable for some Fermi levels. That leaves out states whose carrier spreads into the host's bands. Such a search misses a lower form in about 4% of cases. r²SCAN relaxed that start, and moved the light atom (N#1) by ±0.02 Å along three axes. The other force constants began as the perfect supercell's in r²SCAN, with guessed springs for new bonds. Those that a local mode needs were then calculated, by further moves along it, until at least 95% of it lay along calculated moves. That analysis is by our own code. To compare methods, r²SCAN, the screened hybrid HSE06 and the GGAs PBEsol and RPBE were each set to relax the defect in a cell of 64 sites with one k-point, and to move it there along the highest of those modes, up to three (only the highest of a degenerate set), allowing for a small change in their shape. All keep that one lattice. Each method's own would change its values. There is no dispersion term, spin–orbit coupling, temperature or zero-point expansion of the lattice.", "lab_check": "For modes of heavier atoms, r²SCAN passed a check against 45 measured lines in semiconductors, with none in an oxide. It found no mode for one. Its harmonic values of the rest were 2.0% off on average and 9% at worst, and its changes between defects in one host were 8% off, with the right sign in 269 of the 270 that were over 3%. HSE06 was about 2% off, and PBEsol and RPBE 3 to 4% too low. Over both H and heavier atoms, 45 isotope shifts were 4.6% off. Most of the measured lines were read in abstracts, reviews and tables, and no mode in a gap of the host's bands was among them.", "known_error": "In four defects in silicon, a 2×2×2 k-mesh changed the local modes in this cell by at most 1.3%. But it changed the two of H beside Pt by 6% and 25%, and H beside Ag didn't converge on it, so a defect with a deep level and a soft bond can be much further off. Harder PAW files at 950 eV changed 115 defects' modes by 0.5% on average and 7% at most. Moving every atom changed three defects' by at most 0.2%. A mode near a band's edge can count as local in one cell and not in another, and one can be missed if it's weakly localised, above all in a gap, or if it lies mostly on a displaced neighbour. Under 1,000 cm⁻¹ HSE06's values, which come from its forces, are now and then rough. ", "definitions": "A local mode here lies outside the perfect crystal's phonon bands (over 1% above their top, or in a gap and 2.5% clear of them), and has at least 30% of its kinetic energy on the light atoms and their neighbours. The defect's other atoms may have modes of their own, which are given apart, and only where they were calculated and lie over 2% above the bands. The point group is that of the atoms within about 3 Å of the defect, to 0.05 Å. Modes that it makes degenerate are given as one, at their mean, since the cell's shape and its k-points can split them, and can lower the point group too. Wavenumbers are harmonic unless they're called anharmonic, and are for each element's commonest isotope. Whether a mode shows in infrared absorption or Raman scattering isn't calculated. A light atom's force constants and own wavenumbers are with every other atom held, along its three principal axes, and aren't lines of a spectrum. Its quartiles are those of the wavenumbers among which its kinetic energy along that axis is shared once all atoms move. Inside the host's bands these are rough, since they rest mostly on the perfect crystal's force constants, and are no sharp lines. A small v is a vacancy.", "structure_in_r²SCAN": {"shape": "One N lies 0.57 Å from a 4-fold site of Si, with 3 Si at 1.84 Å. A 4-fold site of Si is empty, 2.92 Å from the N.", "point_group": "C3v", "atoms_Å": {"N#1": "0.000 0.000 0.000", "Si#2": "0.896 -1.331 -0.896", "Si#3": "0.897 0.897 1.329", "Si#4": "-1.331 0.895 -0.896"}, "largest_force_left_eV/Å": 0.004}, "electrons_in_r²SCAN": {"net_spin_μB": 0, "least_gap_within_one_spin_at_the_k_point_eV": 0.63, "energies_of_other_net_spins_above_it_unrelaxed_with_64_sites_and_one_k_point_eV": {"2 μB": 1.0}}, "top_of_the_host's_phonon_bands_in_r²SCAN": "519 cm⁻¹, from the force constants of a perfect cell of 216 sites.", "local_modes": [{"r²SCAN_wavenumber_cm⁻¹": 671, "degeneracy": 2, "split_in_this_cell_into_cm⁻¹": [671, 671], "lies": "29% above the host's phonon bands", "shares_of_its_kinetic_energy": {"N#1": 0.79, "Si#3": 0.07, "Si#4": 0.07, "Si#2": 0.07}, "isotopes_in_r²SCAN": [{"change": "¹⁵N in place of ¹⁴N at N#1", "wavenumber_cm⁻¹": 653, "shift_cm⁻¹": -17.7}], "by_method_with_64_sites_and_one_k_point_cm⁻¹": {"r²SCAN": 665, "HSE06": 683, "PBEsol": 668, "RPBE": 655}, "methods'_range_as_%_of_their_mean": 4.2}], "light_atoms_in_r²SCAN": [{"atom": "N#1", "neighbours_Å": {"Si#3": 1.837, "Si#4": 1.837, "Si#2": 1.837}, "principal_axes": [{"axis": "0.51 0.30 0.81", "force_constant_eV/Å²": 19.1, "own_wavenumber_cm⁻¹": 609, "quartiles_cm⁻¹": [670, 670, 670]}, {"axis": "0.64 -0.76 -0.12", "force_constant_eV/Å²": 19.0, "own_wavenumber_cm⁻¹": 608, "quartiles_cm⁻¹": [670, 670, 670]}, {"axis": "0.58 0.58 -0.58", "force_constant_eV/Å²": 5.97, "own_wavenumber_cm⁻¹": 340, "quartiles_cm⁻¹": [270, 330, 410]}]}], "bonds_by_method_with_64_sites_and_one_k_point_Å": {"mean from N#1 to Si#3, Si#4 and Si#2": {"r²SCAN": 1.839, "HSE06": 1.834, "PBEsol": 1.835, "RPBE": 1.848}}, "host_crystal": {"primitive_cell_Å": ["0.0000 2.7221 -2.7221", "-2.7221 -2.7221 0.0000", "0.0000 2.7221 2.7221"], "supercell_matrices": {"216 sites": [[-3, -6, -3], [-3, 0, 3], [-3, 0, -3]], "64 sites": [[-2, -4, -2], [-2, 0, 2], [-2, 0, -2]]}}, "run_times": ["r²SCAN relaxation, force constants and local modes, in VASP, in the main cell (215 atoms): 2,616 s on 32 vCPUs (AMD EPYC).", "r²SCAN relaxation and displacements, in VASP, in the small cell (63 atoms): 253 s on 16 vCPUs (AMD EPYC).", "HSE06 relaxation and displacements, in VASP, in the small cell (63 atoms): 300 s on 16 vCPUs (Intel Xeon).", "PBEsol relaxation and displacements, in VASP, in the small cell (63 atoms): 81 s on 16 vCPUs (Intel Xeon).", "RPBE relaxation and displacements, in VASP, in the small cell (63 atoms): 119 s on 16 vCPUs (AMD EPYC).", "r²SCAN single point at another spin, in VASP, in the small cell (63 atoms): 77 s on 16 vCPUs (AMD EPYC)."]}